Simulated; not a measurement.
{"formula": "Ra2MgB6O12", "space_group": "R-3", "property": "effective masses", "method": {"name": "r²SCAN without spin–orbit coupling or phonons, as the bare bands' conductivity masses, averaged over each edge's carriers at 300 K", "program": "The DFT code and BoltzTraP2 26.3.1"}, "notes": ["A carrier's mass is the harmonic mean over directions.", "The distance to the next band is the least at one k-point, among the states within 0.1 eV of the edge.", "Spin–orbit coupling on its heavy atoms can change the masses markedly.", "Coordinates of k are in the reciprocal axes of the conventional cell.", "The remaining notes are on the crystal's structure and ground state.", "Nearly all the compounds of Ra from which the hull is built are copies of like elements' compounds, so a missing competing phase is likelier than usual.", "The gap in r²SCAN is typically 20 to 30% too narrow, by our tests."], "caution": "Some of these results are doubtful; see the notes after them.", "structure": {"cell": {"a": 7.181, "c": 16.823}, "sites": [["Ra", "6c", 0, 0, 0.2135], ["Mg", "3a", 0, 0, 0], ["B", "18f", 0.0596, 0.2229, 0.5891], ["O", "18f", 0.015, 0.7741, 0.078], ["O", "18f", 0.0562, 0.2131, 0.4108]], "relaxed_in": "r²SCAN", "starting_structure": "a guess, made by putting other elements into another crystal's structure, with its cell estimated from like compounds, by learned potentials and a fit to DFT's volumes"}, "values": {"electron_mass_mₑ": 0.47, "electron_masses_by_direction_mₑ": {"in the ab plane": 0.54, "along c": 0.37}, "electron_density_of_states_mass_mₑ": 0.47, "effective_density_of_conduction_states_at_300_K_per_cm3": 8e+18, "conduction_bottom_at": "Γ", "distance_to_the_next_conduction_band_eV": 1.32, "hole_mass_mₑ": 3.6, "hole_masses_by_direction_mₑ": {"in the ab plane": 2.5, "along c": 32}, "hole_density_of_states_mass_mₑ": 10, "effective_density_of_valence_states_at_300_K_per_cm3": 8.5e+20, "valence_top_at": "near k = (0.39, 0.33, 0.06)", "distance_to_the_next_valence_band_eV": 0.07}, "ground_state": {"method": "r²SCAN", "program": "dft", "energy_above_hull_meV_per_atom": 0, "magnetic_order": "none"}, "notes_on_the_results": {"on_the_method": {"known_error": "We have no test on bands as narrow as its holes', whose masses depend strongly on the functional, and whose real carriers often hop as small polarons, while in our tests the electrons' masses of 12 semiconductors were 8% off HSE06's."}}, "run_times": {"this_property": ["r²SCAN single point with band energies, 6 runs (21 atoms, 50 k-points): from 5 s (bands at 38 k-points) to 41 s (bands at 290 k-points) on 16 vCPUs, summing to 2.3 min.", "r²SCAN single point with band energies (21 atoms, 50 k-points, bands at 1 k-point): 12 s on 4 vCPUs (Intel Xeon).", "BoltzTraP2, band interpolation and Boltzmann transport (21 atoms, 5 bands, 529 irreducible k-points): 19 s on 4 vCPUs (AMD EPYC).", "Together these used 38 vCPU-minutes."]}}